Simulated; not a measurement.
{"material": "Ia-3 Gd₂O₃(110) on Fm-3m Li₂Se(110)", "family": "junctions of semiconductors and insulators", "design": {"substrate": "Li2Se", "film": "Gd2O3", "fit": 1}, "method": "One abrupt interface between two stoichiometric slabs in vacuum, at 0 K, with the film strained to the substrate. Indices are on the axes of each space group's standard setting. Each crystal was relaxed beforehand in r²SCAN+rVV10 in VASP. The learned potential PET-MAD ranked its faces and endings, and with D3 chose the arrangement, and but for magnetic metals and some other magnets set the film's thinning and inner displacements and each slab's far face, which DFT holds as they are. r²SCAN+rVV10 in our DFT code (PAW, 480 eV, dipole correction) relaxed up to 6 Å on each side of the interface, and the same atoms of each slab alone, for up to three pairs of endings. The values are those of the pair with the highest work of separation less the cost of its two cuts, which is the potential's less what the bare slabs gain in DFT. Band edges are those of the unstrained bulk crystals in HSE06, plus any spin–orbit shift from r²SCAN in VASP, lined up by the atoms' potentials in each slab's middle, and followed to the interface along any field there.", "check_against_measurements": {"summary": "The valence offsets were compared with published measurements on 103 pairs, whatever face was measured, and the conduction offsets on 40, many of them derived from measured gaps. They were 0.91 and 0.93 eV off (root mean square). Half of the valence offsets were within 0.38 eV, but 19 missed by over 1 eV, and the worst by 3.9 eV. Sorted afterwards, those with a face that is said to be made neutral by a partly filled plane, or with a warning of a field, did no better than predicting no change, and those with a gap of over 6 eV were about 1.2 eV off. The work and the dipole are unchecked. About a fifth of the library was added after this comparison: most of its magnets, ordered alloys and semimetals, every crystal of over 24 atoms, and those with Pr, Nd or a noble gas.", "properties": {"valence offset": {"bar": "missed, with a mean error in a change of 0.92 eV, against a bar of 0.35 and 1.76 for predicting no change", "least_change_taken_as_resolved": "0.95 eV"}, "conduction offset": {"bar": "missed, with a mean error in a change of 0.70 eV, against a bar of 0.35 and 1.42 for predicting no change", "least_change_taken_as_resolved": "0.95 eV"}}}, "known_limit": "Where our DFT code holds a lanthanide's 4f shell in the core, it uses pslibrary's PAW files with an added f projector. That projector was set by agreement with VASP, so a repeat in VASP isn't wholly independent. Our DFT code often warns that a k-mesh, which is shifted off Γ, lacks the crystal's symmetry. For 107 bulk crystals with that warning, the HSE06 gaps were within 0.1 eV of VASP's. Its effect on the slabs is untested.", "warnings": ["The 4f electrons of Gd are held in the core, as for a trivalent atom, by pslibrary's PAW files with an added f projector that was set by agreement with VASP.", "Only those faces of Gd₂O₃ that have small cells were tried, so it may have one of lower energy.", "Nothing tests how far the two crystals would react in time, or whether this interface could be grown. Other faces, endings or oxygen contents can give very different values."], "caution": "Some of these results are doubtful; see the notes after them.", "substrate": {"formula": "Li2Se", "space_group": "Fm-3m", "lattice_lengths_A": [5.954, 5.954, 5.954], "face": "(110)", "cells_in_the_ending": 1, "outer_planes_before_relaxing": "Li₂Se, Li₂Se at 2.1 Å", "on_the_relaxed_bare_face": "each element's outermost atom lies at a depth of 0.0 Å for Se and 0.1 Å for Li", "hse06_gap_eV": 3.68, "r2scan_rvv10_gap_without_spin_orbit_coupling_eV": 3.4, "spin_orbit_coupling_included": true, "bare_ionisation_energy_eV": 5.78, "bare_electron_affinity_eV": 2.11}, "film": {"formula": "Gd2O3", "space_group": "Ia-3", "lattice_lengths_A": [10.717, 10.717, 10.717], "face": "(110)", "cells_in_the_ending": 1, "outer_planes_before_relaxing": "Gd₃O₃, GdO₃ at 0.4 Å, GdO₃ at 1.9 Å, Gd₃O₂ at 2.2 Å", "on_the_relaxed_bare_face": "each element's outermost atom lies at a depth of 0.0 Å for Gd and 0.0 Å for O", "note": "The lattice lengths are the unstrained crystal's, and the bare levels the strained film's.", "hse06_gap_eV": 5.39, "r2scan_rvv10_gap_without_spin_orbit_coupling_eV": 4.34, "spin_orbit_coupling_included": true, "bare_ionisation_energy_eV": 5.62, "bare_electron_affinity_eV": 0.22}, "fit": "2 cells of Gd₂O₃(110) on 6 of Li₂Se(110), with [001] along [1-1-1], in 150.4 Å² and 362 atoms; the film is strained by −3.8% and −3.8% in the plane and +3.3% along its normal", "values": {"valence_offset_eV": -1.73, "conduction_offset_eV": -0.02, "work_of_separation_J_per_m2": 1.09, "shortest_distance_across_A": 1.8, "interface_dipole_eV": -1.9, "alignment": "between types I and II, as the two conduction edges are nearly level"}, "standard_errors": {}, "definitions": {"valence_offset_eV": "The film's valence edge less the substrate's.", "conduction_offset_eV": "The film's conduction edge less the substrate's.", "work_of_separation_J_per_m2": "The energy to part the interface into two relaxed slabs, with the film still strained.", "shortest_distance_across_A": "The shortest distance between an atom of the substrate and one of the film.", "interface_dipole_eV": "How far joining raises the film's levels against the substrate's, from where a common vacuum level puts them."}, "search": ["the learned potential PET-MAD, with D3's dispersion, relaxed 32 placings of 2 pairs of endings, and has a work of separation of 1.16 J/m² for this one", "Li₂Se ends, before relaxing and in one cell of its face, in Li₂Se, Li₂Se at 2.1 Å", "Gd₂O₃ ends, before relaxing and in one cell of its face, in Gd₃O₃, GdO₃ at 0.4 Å, GdO₃ at 1.9 Å, Gd₃O₂ at 2.2 Å", "the potential has no spin, and was given Y in place of Gd"], "other_endings": ["in the same DFT with Gd₂O₃ ending in GdO₃, Gd₃O₂ at 0.4 Å, O at 0.6 Å, Gd₃O₃ at 2.1 Å, which ranks 0.05 J/m² behind: valence offset −1.28 eV, conduction offset +0.43 eV, dipole −1.20 eV and work of separation 1.04 J/m², with a bare ionisation energy of 5.86 eV for Gd₂O₃ and O–Li nearest across (its joined cell's furthest atom, of Li, moved 1.73 Å; less sure, for a rearranged joined cell and the start of a reaction or of mixing)"], "bonding": "shortest distance across 1.80 Å (O–Li, the film's atom first); contacts within 1.17 times their covalent radii and 0.7 Å of both atoms' shortest: O–Li 8.0 per nm² at 1.80–2.09 Å, Gd–Se 6.0 per nm² at 2.87–3.37 Å, Gd–Li 2.0 per nm² at 3.58–3.66 Å", "structure": {"cell_A": [[8.42, 5.954, 0.0], [-8.42, 11.908, 0.0], [0.0, 0.0, 50.4]], "symbols": "Li Li Se Li Li Se Li Li Se Li Li Se Li Li Se Li Li Se Li Li Se Li Li Se Li Li Se Li Li Se Li Li Se Li Li Se Li Li Se Li Li Se Li Li Se Li Li Se Li Li Se Li Li Se Li Li Se Li Li Se Li Li Se Li Li Se Li Li Se Li Li Se Li Li Se Li Li Se Li Li Se Li Li Se Li Li Se Li Li Se Li Li Se Li Li Se Li Li Se Li Li Se Li Li Se Li Li Se Li Li Se Li Li Se Li Li Se Li Li Se Li Li Se Li Li Se Li Li Se Li Li Se Li Li Se Li Li Se Li Li Se Li Li Se Li Li Se Li Li Se Li Li Se Li Li Se Li Li Se Li Li Se O Gd O O Gd Gd O O Gd O Gd O O O Gd Gd O O O Gd O Gd O O Gd Gd O O Gd O Gd O O O Gd Gd O O O Gd O Gd O O Gd Gd O O Gd O Gd O O O Gd Gd O O O Gd O Gd O O Gd Gd O O Gd O Gd O O O Gd Gd O O O Gd O Gd O O Gd Gd O O Gd O Gd O O O Gd Gd O O O Gd O Gd O O Gd Gd O O Gd O Gd O O O Gd Gd O O O Gd O Gd O O Gd Gd O O Gd O Gd O O O Gd Gd O O O Gd O Gd O O Gd Gd O O Gd O Gd O O O Gd Gd O O O Gd O Gd O O Gd Gd O O Gd O Gd O O O Gd Gd O O O Gd O Gd O O Gd Gd O O Gd O Gd O O O Gd Gd O O O Gd", "substrate_atoms": 162, "positions_from_the_learned_potential_A": [[-2.1, 7.28, 6.95], [-2.1, 10.58, 6.95], [-4.21, 5.95, 6.85], [-4.21, 10.44, 8.94], [-4.21, 7.42, 8.93], [-2.1, 8.93, 8.89], [-2.1, 7.44, 11.03], [-2.1, 10.42, 11.03], [-4.21, 5.95, 11.05], [-4.21, 10.42, 13.12], [-4.21, 7.44, 13.12], [-2.1, 8.93, 13.12], [-2.1, 7.44, 15.23], [-2.1, 10.42, 15.23], [-4.21, 5.95, 15.23], [-4.21, 10.42, 17.33], [-4.21, 7.44, 17.33], [-2.1, 8.93, 17.33], [-2.12, 7.49, 19.45], [-2.1, 10.4, 19.48], [-4.22, 6.01, 19.41], [-4.36, 10.35, 21.75], [-4.26, 7.55, 21.54], [-2.07, 8.99, 21.72], [-1.72, 7.35, 24.06], [-2.72, 10.28, 24.94], [-4.13, 5.93, 23.42], [-2.1, 13.23, 6.95], [6.32, 4.63, 6.95], [-4.21, 11.91, 6.85], [4.21, 4.49, 8.94], [-4.21, 13.37, 8.93], [-2.1, 14.89, 8.89], [-2.1, 13.39, 11.03], [6.32, 4.47, 11.03], [-4.21, 11.91, 11.05], [4.21, 4.47, 13.12], [-4.21, 13.4, 13.12], [-2.1, 14.88, 13.12], [-2.1, 13.4, 15.23], [-2.1, 16.37, 15.23], [-4.21, 11.91, 15.23], [4.21, 4.47, 17.33], [-4.21, 13.4, 17.33], [-2.1, 14.88, 17.33], [-2.1, 13.41, 19.46], [-2.1, 16.36, 19.46], [-4.18, 11.88, 19.51], [4.16, 4.43, 21.49], [-4.14, 13.45, 21.65], [-2.08, 14.84, 21.58], [-2.06, 11.56, 22.5], [6.25, 4.51, 23.56], [-4.23, 11.87, 23.78], [-6.31, 13.23, 6.95], [2.11, 4.63, 6.95], [-8.42, 11.91, 6.85], [0.0, 4.49, 8.94], [-0.0, 1.46, 8.93], [2.11, 2.98, 8.89], [-6.31, 13.39, 11.03], [2.11, 4.47, 11.03], [-8.42, 11.91, 11.05], [0.0, 4.47, 13.12], [-0.0, 1.49, 13.12], [2.1, 2.98, 13.12], [2.1, 1.49, 15.23], [2.1, 4.47, 15.23], [0.0, 0.0, 15.23], [0.0, 4.47, 17.33], [-0.0, 1.49, 17.33], [2.1, 2.98, 17.33], [-6.29, 13.36, 19.44], [2.14, 4.43, 19.43], [-0.0, 17.86, 19.38], [0.12, 4.31, 21.4], [-0.18, 1.64, 21.33], [2.13, 2.87, 21.54], [-6.42, 12.58, 22.86], [2.05, 4.6, 23.96], [8.05, 6.28, 23.32], [2.11, 7.28, 6.95], [2.11, 10.58, 6.95], [0.0, 5.95, 6.85], [0.0, 10.44, 8.94], [-0.0, 7.42, 8.93], [2.11, 8.93, 8.89], [2.11, 7.44, 11.03], [2.11, 10.42, 11.03], [0.0, 5.95, 11.05], [-0.0, 10.42, 13.12], [0.0, 7.44, 13.12], [2.1, 8.93, 13.12], [2.1, 7.44, 15.23], [2.1, 10.42, 15.23], [-0.0, 5.95, 15.23], [-0.0, 10.42, 17.33], [0.0, 7.44, 17.33], [2.1, 8.93, 17.33], [2.13, 7.4, 19.4], [2.08, 10.43, 19.39], [-0.01, 5.96, 19.4], [0.17, 10.38, 21.58], [-0.01, 7.45, 21.44], [2.12, 8.88, 21.45], [1.72, 7.54, 23.51], [2.54, 9.96, 23.83], [-0.04, 5.74, 23.4], [2.11, 13.23, 6.95], [-6.31, 10.58, 6.95], [0.0, 11.91, 6.85], [0.0, 16.4, 8.94], [-0.0, 13.37, 8.93], [-6.31, 8.93, 8.89], [2.11, 13.39, 11.03], [-6.31, 10.42, 11.03], [0.0, 11.91, 11.05], [0.0, 16.37, 13.12], [0.0, 13.4, 13.12], [-6.32, 8.93, 13.12], [2.1, 13.4, 15.23], [-6.32, 10.42, 15.23], [-0.0, 11.91, 15.23], [0.0, 16.37, 17.33], [0.0, 13.4, 17.33], [-6.32, 8.93, 17.33], [2.08, 13.44, 19.48], [-6.31, 10.41, 19.47], [-0.02, 11.9, 19.47], [-0.03, 16.42, 21.5], [0.06, 13.45, 21.6], [2.05, 14.91, 21.6], [2.17, 13.43, 23.93], [-0.03, 16.15, 24.59], [0.18, 11.9, 23.64], [6.32, 7.28, 6.95], [-2.1, 4.63, 6.95], [4.21, 5.95, 6.85], [4.21, 10.44, 8.94], [4.21, 7.42, 8.93], [-2.1, 2.98, 8.89], [6.32, 7.44, 11.03], [-2.1, 4.47, 11.03], [4.21, 5.95, 11.05], [4.21, 10.42, 13.12], [4.21, 7.44, 13.12], [-2.1, 2.98, 13.12], [6.32, 7.44, 15.23], [-2.1, 4.47, 15.23], [4.21, 5.95, 15.23], [4.21, 10.42, 17.33], [4.21, 7.44, 17.33], [-2.1, 2.98, 17.33], [6.28, 7.45, 19.38], [-2.13, 4.49, 19.32], [4.21, 5.93, 19.39], [4.09, 10.36, 21.38], [4.31, 7.45, 21.49], [-2.17, 3.1, 21.36], [5.9, 7.07, 24.82], [-2.11, 5.39, 22.17], [4.06, 5.98, 23.44], [1.62, 6.47, 43.55], [-4.86, 13.51, 43.4], [3.81, 3.76, 43.49], [7.56, 6.13, 43.36], [1.59, 4.34, 43.2], [5.84, 7.32, 43.14], [3.96, 8.4, 43.33], [-0.58, 13.71, 42.99], [-0.37, 7.05, 42.99], [1.58, 2.07, 42.93], [2.78, 7.17, 41.81], [-1.58, 2.33, 41.53], [-3.89, 13.71, 41.5], [4.88, 6.3, 41.53], [4.47, 4.12, 41.4], [0.29, 10.06, 41.46], [-1.79, 15.69, 41.23], [2.33, 4.96, 41.24], [0.77, 7.91, 41.26], [-1.66, 13.43, 41.12], [1.56, 10.92, 39.8], [5.63, 7.44, 39.7], [3.4, 8.01, 39.72], [-0.22, 5.07, 39.52], [-0.51, 7.28, 39.46], [-4.74, 13.23, 39.45], [7.6, 6.51, 39.41], [3.97, 3.57, 39.23], [1.73, 4.15, 39.21], [-2.62, 12.54, 39.13], [0.65, 10.08, 37.82], [-1.81, 15.57, 37.71], [5.07, 6.66, 37.69], [0.73, 7.8, 37.66], [2.93, 7.49, 37.56], [-1.34, 13.41, 37.55], [2.49, 5.31, 37.45], [2.86, 9.78, 37.42], [0.54, 3.3, 37.39], [4.62, 4.48, 37.29], [5.85, 9.49, 35.92], [-0.61, 16.4, 35.86], [-0.39, 9.77, 35.82], [3.58, 3.29, 35.68], [5.8, 7.28, 35.6], [1.59, 4.3, 35.6], [-0.4, 5.31, 35.52], [3.57, 7.76, 35.37], [3.78, 10.06, 35.34], [5.74, 5.07, 35.27], [-1.44, 13.06, 33.91], [2.64, 5.3, 33.8], [0.31, 7.76, 33.78], [0.68, 3.29, 33.74], [0.24, 10.05, 33.64], [4.51, 4.13, 33.64], [2.44, 9.74, 33.54], [6.52, 7.9, 33.5], [-3.44, 13.88, 33.48], [2.52, 7.46, 33.38], [5.79, 4.98, 32.01], [1.44, 4.45, 31.95], [-0.81, 13.95, 31.91], [3.98, 8.05, 31.76], [-4.73, 13.23, 31.68], [-0.52, 7.28, 31.68], [3.4, 3.53, 31.61], [-0.23, 9.54, 31.46], [5.94, 7.13, 31.42], [1.59, 6.6, 31.36], [4.88, 4.15, 30.04], [2.39, 9.6, 29.94], [0.87, 3.68, 29.91], [-3.43, 13.76, 29.91], [-1.27, 13.46, 29.74], [2.88, 7.45, 29.75], [-1.67, 2.37, 29.71], [-1.33, 15.76, 29.58], [4.77, 6.32, 29.62], [0.43, 10.46, 29.52], [1.64, 6.59, 28.0], [-4.77, 13.43, 28.14], [3.78, 3.85, 28.14], [7.8, 6.31, 27.89], [1.61, 4.3, 27.82], [5.83, 7.42, 27.86], [3.79, 8.3, 27.78], [-0.65, 13.75, 27.5], [-0.5, 7.04, 27.66], [1.56, 2.09, 27.49], [2.9, 7.04, 26.17], [-1.53, 2.35, 25.96], [-3.68, 13.84, 26.33], [4.96, 6.17, 26.37], [4.49, 4.09, 26.0], [0.36, 10.14, 26.0], [-1.67, 15.6, 25.41], [2.37, 4.77, 25.82], [1.76, 8.64, 25.09], [-1.79, 13.31, 25.61], [1.62, 15.4, 43.55], [3.56, 10.54, 43.4], [-4.61, 6.74, 43.49], [-0.86, 9.11, 43.36], [1.59, 13.27, 43.2], [-2.58, 10.3, 43.14], [-4.46, 11.38, 43.33], [-0.58, 4.78, 42.99], [-0.37, 15.98, 42.99], [1.58, 11.0, 42.93], [-5.64, 10.14, 41.81], [-1.58, 11.26, 41.53], [4.53, 10.74, 41.5], [-3.54, 9.28, 41.53], [-3.95, 7.1, 41.4], [0.29, 1.13, 41.46], [-1.79, 6.76, 41.23], [2.33, 13.89, 41.24], [-7.65, 10.89, 41.26], [-1.66, 4.5, 41.12], [1.56, 1.99, 39.8], [-2.79, 10.41, 39.7], [-5.02, 10.99, 39.72], [-0.22, 14.0, 39.52], [-0.51, 16.21, 39.46], [3.68, 10.25, 39.45], [-0.82, 9.48, 39.41], [-4.45, 6.55, 39.23], [1.73, 13.08, 39.21], [5.8, 9.56, 39.13], [0.65, 1.14, 37.82], [-1.81, 6.63, 37.71], [-3.35, 9.64, 37.69], [0.73, 16.73, 37.66], [-5.49, 10.46, 37.56], [-1.34, 4.47, 37.55], [2.49, 14.24, 37.45], [-5.56, 12.76, 37.42], [0.54, 12.23, 37.39], [-3.8, 7.46, 37.29], [-2.57, 12.47, 35.92], [-0.61, 7.47, 35.86], [-0.39, 0.84, 35.82], [3.58, 12.22, 35.68], [-2.62, 10.26, 35.6], [1.59, 13.23, 35.6], [-0.4, 14.24, 35.52], [-4.85, 10.74, 35.37], [-4.64, 13.04, 35.34], [-2.68, 8.04, 35.27], [-1.44, 4.13, 33.91], [-5.78, 8.28, 33.8], [0.31, 16.69, 33.78], [0.68, 12.22, 33.74], [0.24, 1.12, 33.64], [-3.91, 7.11, 33.64], [-5.98, 12.71, 33.54], [-1.9, 10.87, 33.5], [-3.44, 4.95, 33.48], [-5.9, 10.43, 33.38], [-2.63, 7.95, 32.01], [1.44, 13.39, 31.95], [-0.81, 5.02, 31.91], [-4.44, 11.02, 31.76], [3.69, 10.25, 31.68], [-0.52, 16.21, 31.68], [3.4, 12.47, 31.61], [-0.23, 0.61, 31.46], [-2.48, 10.11, 31.42], [1.59, 15.53, 31.36], [-3.58, 7.11, 30.06], [-6.01, 12.58, 29.94], [0.87, 12.62, 29.87], [4.97, 10.77, 29.91], [-1.28, 4.5, 29.79], [-5.53, 10.42, 29.77], [-1.68, 11.27, 29.66], [-1.37, 6.81, 29.63], [-3.65, 9.25, 29.64], [0.43, 1.5, 29.53], [1.65, 15.46, 28.14], [3.62, 10.45, 28.14], [-4.69, 6.82, 28.15], [-0.5, 9.22, 27.85], [1.57, 13.27, 27.77], [-2.6, 10.23, 27.86], [-4.57, 11.26, 27.81], [-0.61, 4.77, 27.58], [-0.43, 16.02, 27.49], [1.54, 11.05, 27.48], [-5.56, 10.1, 26.21], [-1.58, 11.18, 26.15], [4.83, 10.78, 26.42], [-3.53, 9.17, 26.15], [-3.96, 7.04, 26.06], [0.3, 1.14, 26.03], [-1.72, 6.9, 25.88], [2.38, 13.91, 25.75], [-7.51, 10.97, 25.92], [-1.68, 4.55, 25.66]], "relaxed_positions_A": [[-2.1, 7.28, 6.95], [-2.1, 10.58, 6.95], [-4.21, 5.95, 6.85], [-4.21, 10.44, 8.94], [-4.21, 7.42, 8.93], [-2.1, 8.93, 8.89], [-2.1, 7.44, 11.03], [-2.1, 10.42, 11.03], [-4.21, 5.95, 11.05], [-4.21, 10.42, 13.12], [-4.21, 7.44, 13.12], [-2.1, 8.93, 13.12], [-2.1, 7.44, 15.23], [-2.1, 10.42, 15.23], [-4.21, 5.95, 15.23], [-4.21, 10.42, 17.33], [-4.21, 7.44, 17.33], [-2.1, 8.93, 17.33], [-2.12, 7.49, 19.45], [-2.1, 10.39, 19.49], [-4.22, 6.02, 19.43], [-4.34, 10.35, 21.76], [-4.28, 7.53, 21.58], [-2.07, 8.99, 21.75], [-1.66, 7.4, 24.09], [-2.69, 10.28, 24.98], [-4.14, 5.89, 23.45], [-2.1, 13.23, 6.95], [6.32, 4.63, 6.95], [-4.21, 11.91, 6.85], [4.21, 4.49, 8.94], [-4.21, 13.37, 8.93], [-2.1, 14.89, 8.89], [-2.1, 13.39, 11.03], [6.32, 4.47, 11.03], [-4.21, 11.91, 11.05], [4.21, 4.47, 13.12], [-4.21, 13.4, 13.12], [-2.1, 14.88, 13.12], [-2.1, 13.4, 15.23], [-2.1, 16.37, 15.23], [-4.21, 11.91, 15.23], [4.21, 4.47, 17.33], [-4.21, 13.4, 17.33], [-2.1, 14.88, 17.33], [-2.11, 13.41, 19.46], [-2.1, 16.35, 19.46], [-4.18, 11.87, 19.54], [4.15, 4.43, 21.52], [-4.16, 13.45, 21.67], [-2.09, 14.82, 21.61], [-2.07, 11.63, 22.47], [6.25, 4.52, 23.58], [-4.22, 11.86, 23.81], [-6.31, 13.23, 6.95], [2.11, 4.63, 6.95], [-8.42, 11.91, 6.85], [0.0, 4.49, 8.94], [-0.0, 1.46, 8.93], [2.11, 2.98, 8.89], [-6.31, 13.39, 11.03], [2.11, 4.47, 11.03], [-8.42, 11.91, 11.05], [0.0, 4.47, 13.12], [0.0, 1.49, 13.12], [2.1, 2.98, 13.12], [2.1, 1.49, 15.23], [2.1, 4.47, 15.23], [0.0, 0.0, 15.23], [0.0, 4.47, 17.33], [0.0, 1.49, 17.33], [2.1, 2.98, 17.33], [-6.29, 13.36, 19.45], [2.13, 4.42, 19.44], [-0.0, 17.86, 19.39], [0.12, 4.32, 21.41], [-0.18, 1.64, 21.35], [2.12, 2.86, 21.59], [-6.43, 12.5, 22.85], [2.03, 4.59, 23.99], [8.03, 6.27, 23.33], [2.11, 7.28, 6.95], [2.11, 10.58, 6.95], [0.0, 5.95, 6.85], [0.0, 10.44, 8.94], [-0.0, 7.42, 8.93], [2.11, 8.93, 8.89], [2.11, 7.44, 11.03], [2.11, 10.42, 11.03], [0.0, 5.95, 11.05], [0.0, 10.42, 13.12], [0.0, 7.44, 13.12], [2.1, 8.93, 13.12], [2.1, 7.44, 15.23], [2.1, 10.42, 15.23], [0.0, 5.95, 15.23], [0.0, 10.42, 17.33], [0.0, 7.44, 17.33], [2.1, 8.93, 17.33], [2.13, 7.39, 19.4], [2.08, 10.44, 19.4], [-0.01, 5.96, 19.4], [0.18, 10.37, 21.6], [0.0, 7.44, 21.44], [2.12, 8.87, 21.45], [1.76, 7.52, 23.53], [2.55, 9.94, 23.81], [-0.03, 5.76, 23.39], [2.11, 13.23, 6.95], [-6.31, 10.58, 6.95], [0.0, 11.91, 6.85], [0.0, 16.4, 8.94], [-0.0, 13.37, 8.93], [-6.31, 8.93, 8.89], [2.11, 13.39, 11.03], [-6.31, 10.42, 11.03], [0.0, 11.91, 11.05], [0.0, 16.37, 13.12], [0.0, 13.4, 13.12], [-6.32, 8.93, 13.12], [2.1, 13.4, 15.23], [-6.32, 10.42, 15.23], [0.0, 11.91, 15.23], [0.0, 16.37, 17.33], [0.0, 13.4, 17.33], [-6.32, 8.93, 17.33], [2.07, 13.45, 19.5], [-6.32, 10.4, 19.49], [-0.02, 11.9, 19.49], [-0.05, 16.43, 21.52], [0.08, 13.44, 21.62], [2.04, 14.94, 21.67], [2.13, 13.43, 23.96], [-0.03, 16.16, 24.61], [0.16, 11.88, 23.64], [6.32, 7.28, 6.95], [-2.1, 4.63, 6.95], [4.21, 5.95, 6.85], [4.21, 10.44, 8.94], [4.21, 7.42, 8.93], [-2.1, 2.98, 8.89], [6.32, 7.44, 11.03], [-2.1, 4.47, 11.03], [4.21, 5.95, 11.05], [4.21, 10.42, 13.12], [4.21, 7.44, 13.12], [-2.1, 2.98, 13.12], [6.32, 7.44, 15.23], [-2.1, 4.47, 15.23], [4.21, 5.95, 15.23], [4.21, 10.42, 17.33], [4.21, 7.44, 17.33], [-2.1, 2.98, 17.33], [6.28, 7.46, 19.39], [-2.13, 4.49, 19.33], [4.21, 5.92, 19.41], [4.09, 10.36, 21.38], [4.31, 7.44, 21.52], [-2.17, 3.11, 21.37], [5.91, 7.03, 24.88], [-2.11, 5.42, 22.17], [4.06, 5.96, 23.48], [1.63, 6.48, 43.74], [-4.85, 13.52, 43.59], [3.82, 3.78, 43.68], [7.57, 6.14, 43.55], [1.6, 4.35, 43.39], [5.85, 7.34, 43.33], [3.98, 8.41, 43.52], [-0.57, 13.73, 43.18], [-0.36, 7.06, 43.18], [1.6, 2.08, 43.12], [2.79, 7.18, 42.0], [-1.57, 2.34, 41.72], [-3.88, 13.72, 41.69], [4.89, 6.31, 41.72], [4.48, 4.13, 41.59], [0.3, 10.07, 41.65], [-1.78, 15.7, 41.42], [2.34, 4.97, 41.43], [0.79, 7.92, 41.45], [-1.65, 13.44, 41.31], [1.58, 10.93, 39.99], [5.64, 7.45, 39.89], [3.41, 8.02, 39.91], [-0.21, 5.08, 39.71], [-0.5, 7.29, 39.65], [-4.73, 13.24, 39.64], [7.61, 6.52, 39.6], [3.98, 3.58, 39.42], [1.75, 4.16, 39.4], [-2.61, 12.55, 39.32], [0.66, 10.09, 38.01], [-1.8, 15.58, 37.9], [5.08, 6.67, 37.88], [0.74, 7.81, 37.85], [2.94, 7.5, 37.75], [-1.33, 13.42, 37.74], [2.5, 5.32, 37.64], [2.87, 9.79, 37.61], [0.55, 3.31, 37.58], [4.63, 4.49, 37.48], [5.86, 9.5, 36.11], [-0.6, 16.41, 36.05], [-0.38, 9.78, 36.01], [3.59, 3.3, 35.87], [5.81, 7.29, 35.79], [1.6, 4.31, 35.79], [-0.39, 5.32, 35.71], [3.58, 7.78, 35.56], [3.79, 10.07, 35.53], [5.75, 5.08, 35.46], [-1.43, 13.07, 34.1], [2.65, 5.32, 33.99], [0.32, 7.77, 33.97], [0.69, 3.3, 33.93], [0.26, 10.06, 33.83], [4.52, 4.14, 33.83], [2.45, 9.75, 33.73], [6.53, 7.91, 33.69], [-3.43, 13.89, 33.67], [2.53, 7.47, 33.57], [5.8, 4.99, 32.2], [1.45, 4.47, 32.14], [-0.8, 13.96, 32.1], [3.99, 8.06, 31.95], [-4.72, 13.24, 31.87], [-0.51, 7.29, 31.87], [3.41, 3.55, 31.8], [-0.22, 9.55, 31.65], [5.96, 7.14, 31.61], [1.6, 6.61, 31.55], [4.89, 4.17, 30.18], [2.41, 9.6, 30.1], [0.91, 3.67, 30.05], [-3.42, 13.78, 30.06], [-1.24, 13.49, 29.86], [2.88, 7.45, 29.88], [-1.66, 2.36, 29.86], [-1.31, 15.8, 29.72], [4.79, 6.36, 29.75], [0.44, 10.46, 29.65], [1.63, 6.59, 28.1], [-4.73, 13.43, 28.26], [3.83, 3.87, 28.21], [7.81, 6.35, 27.94], [1.63, 4.3, 27.93], [5.84, 7.47, 27.94], [3.76, 8.3, 27.88], [-0.68, 13.74, 27.6], [-0.52, 7.04, 27.76], [1.6, 2.08, 27.62], [2.89, 7.04, 26.23], [-1.54, 2.34, 25.99], [-3.68, 13.81, 26.39], [4.97, 6.16, 26.44], [4.48, 4.07, 26.01], [0.39, 10.14, 26.04], [-1.66, 15.61, 25.44], [2.32, 4.76, 25.87], [1.79, 8.64, 25.09], [-1.77, 13.3, 25.63], [1.63, 15.41, 43.74], [3.57, 10.55, 43.59], [-4.6, 6.75, 43.68], [-0.85, 9.12, 43.55], [1.6, 13.28, 43.39], [-2.57, 10.31, 43.33], [-4.44, 11.39, 43.52], [-0.57, 4.79, 43.18], [-0.36, 15.99, 43.18], [1.6, 11.02, 43.12], [-5.63, 10.15, 42.0], [-1.57, 11.27, 41.72], [4.54, 10.75, 41.69], [-3.53, 9.29, 41.72], [-3.94, 7.11, 41.59], [0.3, 1.14, 41.65], [-1.78, 6.77, 41.42], [2.34, 13.91, 41.43], [-7.64, 10.9, 41.45], [-1.65, 4.51, 41.31], [1.58, 2.0, 39.99], [-2.78, 10.43, 39.89], [-5.01, 11.0, 39.91], [-0.21, 14.01, 39.71], [-0.5, 16.22, 39.65], [3.69, 10.27, 39.64], [-0.81, 9.5, 39.6], [-4.44, 6.56, 39.42], [1.75, 13.09, 39.4], [5.81, 9.57, 39.32], [0.66, 1.16, 38.01], [-1.8, 6.65, 37.9], [-3.34, 9.65, 37.88], [0.74, 16.74, 37.85], [-5.48, 10.47, 37.75], [-1.33, 4.49, 37.74], [2.5, 14.25, 37.64], [-5.55, 12.77, 37.61], [0.55, 12.24, 37.58], [-3.79, 7.47, 37.48], [-2.56, 12.48, 36.11], [-0.6, 7.48, 36.05], [-0.38, 0.85, 36.01], [3.59, 12.23, 35.87], [-2.61, 10.27, 35.79], [1.6, 13.24, 35.79], [-0.39, 14.25, 35.71], [-4.84, 10.75, 35.56], [-4.63, 13.05, 35.53], [-2.67, 8.05, 35.46], [-1.43, 4.14, 34.1], [-5.77, 8.29, 33.99], [0.32, 16.7, 33.97], [0.69, 12.23, 33.93], [0.26, 1.13, 33.83], [-3.9, 7.12, 33.83], [-5.97, 12.72, 33.73], [-1.89, 10.88, 33.69], [-3.43, 4.96, 33.67], [-5.89, 10.45, 33.57], [-2.62, 7.97, 32.2], [1.45, 13.4, 32.14], [-0.8, 5.03, 32.1], [-4.43, 11.03, 31.95], [3.7, 10.27, 31.87], [-0.51, 16.22, 31.87], [3.41, 12.48, 31.8], [-0.22, 0.62, 31.65], [-2.46, 10.12, 31.61], [1.6, 15.55, 31.55], [-3.58, 7.12, 30.2], [-5.99, 12.58, 30.09], [0.91, 12.64, 30.0], [4.98, 10.78, 30.05], [-1.25, 4.51, 29.93], [-5.55, 10.42, 29.89], [-1.68, 11.28, 29.8], [-1.36, 6.84, 29.77], [-3.64, 9.28, 29.79], [0.44, 1.49, 29.65], [1.61, 15.51, 28.21], [3.63, 10.47, 28.26], [-4.65, 6.86, 28.23], [-0.47, 9.23, 27.94], [1.56, 13.31, 27.85], [-2.59, 10.22, 27.96], [-4.57, 11.25, 27.9], [-0.64, 4.74, 27.69], [-0.49, 16.05, 27.54], [1.56, 11.06, 27.57], [-5.56, 10.13, 26.23], [-1.57, 11.17, 26.21], [4.85, 10.76, 26.49], [-3.51, 9.18, 26.19], [-3.97, 7.03, 26.08], [0.35, 1.19, 26.06], [-1.7, 6.91, 25.92], [2.35, 13.93, 25.8], [-7.55, 10.99, 25.96], [-1.66, 4.55, 25.67]], "largest_force_eV_per_A": 0.057}, "notes_on_the_results": {"warnings": ["In the slab of Gd₂O₃, the elements' potentials have shifted from the bulk's by amounts that differ by 0.32 eV, and their mean places its edges.", "The joined cell has rearranged, moving an atom of Li in Li₂Se by 2.4 Å and an atom of O in Gd₂O₃ by 1.4 Å, and another search could end elsewhere.", "The crystals have begun to react or mix, and the values include that. These atoms have lost at least half of their shortest bonds to their own crystal, and are bonded to the other: 2 Li of Li₂Se (from Se to O)."]}, "run_times": ["structure search with the learned potential PET-MAD and D3 (362 atoms): 816 s on 16 vCPUs (AMD EPYC).", "r²SCAN+rVV10 potentials and edges of a bulk crystal in our DFT code (3 atoms): 9 s on 16 vCPUs (AMD EPYC).", "HSE06 band edges of a bulk crystal in our DFT code (3 atoms): 5 s on 16 vCPUs (AMD EPYC).", "r²SCAN+rVV10 potentials and edges of a bulk crystal in our DFT code (40 atoms): 15 s on 16 vCPUs (AMD EPYC).", "HSE06 band edges of a bulk crystal in our DFT code (40 atoms): 206 s on 60 vCPUs (AMD EPYC).", "r²SCAN+rVV10 relaxation of a slab in our DFT code, 3 runs (362 atoms): 3,139 to 4,451 s each on 60 vCPUs (AMD EPYC, Intel Xeon).", "r²SCAN+rVV10 single point of a slab in our DFT code, 2 runs (362 atoms): 927 to 1,000 s each on 60 vCPUs (Intel Xeon).", "r²SCAN+rVV10 relaxation of a slab in our DFT code (162 atoms): 100 s on 16 vCPUs (AMD EPYC).", "r²SCAN+rVV10 single point of a slab in our DFT code (162 atoms): 67 s on 16 vCPUs (AMD EPYC).", "r²SCAN+rVV10 relaxation of a slab in our DFT code, 2 runs (200 atoms): 2,541 to 3,097 s each on 16 vCPUs (Intel Xeon).", "r²SCAN+rVV10 single point of a slab in our DFT code, 2 runs (200 atoms): 687 to 757 s each on 16 vCPUs (Intel Xeon)."]}